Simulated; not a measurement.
{"solid": "Al", "about": "An element, for the thermochemistry of conductors' atomic layer deposition. It was relaxed from a database's structure, with no shaking. No other forms were searched, so this needn't be the lowest or the usual one.", "method": "Plane-wave PAW DFT, with no Hubbard U or spin–orbit coupling. rev-vdW-DF2 made the structures, and the other functionals are single points on those. Each energy had a search for lower electronic states, and is extrapolated to no smearing. optB88-vdW is close kin to rev-vdW-DF2, so their agreement shows little, and RPBE has no dispersion, which leaves layered and molecular crystals strained or unbound. Every functional's thermal terms come from rev-vdW-DF2's harmonic phonons (by phonopy), at a fixed volume, with no electronic, magnetic or configurational entropy. Melting, sublimation and other changes of phase are ignored.", "in_rev-vdW-DF2": {"space_group": "Fm-3m (225)", "volume_in_Å³_an_atom": 16.52, "shortest_distances_in_Å": {"Al–Al": 2.859}, "structure": {"cell": {"a_Å": 2.859, "b_Å": 2.859, "c_Å": 2.859, "alpha": 60.0, "beta": 60.0, "gamma": 60.0}, "fractional_positions": "Al 0.0000 0.0000 0.0000"}, "phonons": {"atoms_in_the_supercell": 64, "highest_in_cm⁻¹_with_no_LO–TO_splitting": 320, "zero_point_energy_in_eV_an_atom": 0.038, "entropy_at_298_K_in_J/K_a_mole_of_formula_units": 28.0}}, "relaxed_in_each_other_functional": {"r²SCAN+rVV10": {"volume_changes_by_percent": -4.0}, "optB88-vdW": {"volume_changes_by_percent": 1.0}, "RPBE": {"volume_changes_by_percent": 1.6}}, "run_times": ["rev-vdW-DF2 relaxation of a crystal (1 atoms): 3 s on 16 vCPUs (AMD EPYC).", "rev-vdW-DF2 single point, with a search for lower electronic states (1 atoms): 6 s on 16 vCPUs (AMD EPYC).", "r²SCAN+rVV10 single point, with a search for lower electronic states (1 atoms): 5 s on 16 vCPUs (AMD EPYC).", "optB88-vdW single point, with a search for lower electronic states (1 atoms): 5 s on 16 vCPUs (AMD EPYC).", "RPBE single point, with a search for lower electronic states (1 atoms): 5 s on 16 vCPUs (AMD EPYC).", "rev-vdW-DF2 forces for phonopy's finite displacements, in the DFT code (64 atoms): 32 s on 16 vCPUs (AMD EPYC).", "r²SCAN+rVV10 relaxation of a crystal (1 atoms): 3 s on 16 vCPUs (AMD EPYC).", "optB88-vdW relaxation of a crystal (1 atoms): 5 s on 16 vCPUs (AMD EPYC).", "RPBE relaxation of a crystal (1 atoms): 3 s on 16 vCPUs (AMD EPYC)."]}